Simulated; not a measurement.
{"subject": "Segregation of Ge to the Σ7 (321)[-111] symmetric tilt boundary of Mo (bcc)", "series": ["Guests at the Σ7 (321)[-111] symmetric tilt boundary of Mo (bcc), in which the guest changes", "Ge at the grain boundaries of Mo (bcc), in which the boundary changes", "Ge at the Σ7 (321)[-111] symmetric tilt boundary of bcc metals, in which the host changes"], "method": "Plane-wave PAW r²SCAN, at a cutoff of 450 eV, with no spin–orbit coupling, zero-point energy or entropy. The periodic cell has 150 sites and one guest for every 0.93 nm² of the boundary, 9.3 Å from its images. Its size is fixed, and its second boundary, whose atoms are held, is 12.9 Å away. The learned potential PET-MAD proposed forms at the boundary from 24 starts. r²SCAN relaxed 6 of those forms, mostly the likeliest to be lowest. The perfect crystal, in a cell of 128 sites, was searched likewise. The starts had the guest both on sites and in holes, and an atom that it replaces goes to the perfect crystal. A guest beside a vacancy wasn't tried, and a large one may lie lower there. Relaxations ran to 0.015 eV/Å, looser than the program's default, on 4 k-points with a Gaussian smearing of 0.25 eV. Each energy is a single point on 26 k-points, at a smearing of 0.15 eV, with a search for lower electronic states, extrapolated to no smearing. In those the program solves a few k-points and interpolates to the rest, which isn't its default, and the search's trials take a coarser mesh. The other cells' meshes are about as dense. The other methods are such single points on r²SCAN's lowest structures, scaled to their own volume of Mo: PBEsol (300 eV, lengths × 0.9932) and RPBE (300 eV, lengths × 1.008). Neighbours are an element's atoms up to 1.25 times as far as its nearest. A segregation energy is a form's energy less that of the guest's lowest form in the perfect crystal, so a negative one means that the boundary binds it. Whether the guest would dissolve or precipitate isn't tested.", "known_errors": "In our tests on 14 cases in metals, twice the area moved the lowest segregation energy by 0.04 eV on average (6% of the mean size, and at most 0.20 eV), and the change in the work of separation by 0.05 eV on average (5% of the mean size, and at most 0.39 eV). Harder searches on other potentials found a form over 0.05 eV lower, in the bulk or at the boundary, in none of 40 random cases, and on the faces in 1 of 40.", "lab_check": "This sort missed its lab check, of segregation energies in metals. Differences between guests' enthalpies in one metal were off by 0.43 eV, or 139% of their measured size. The median of three of our higher-energy boundaries stood for a polycrystal. Ours is the lowest site's energy at 0 K, while a measurement is made hot, and averages over many sites.", "clean_boundary": {"method": "r²SCAN", "crystal": "bcc", "sigma": 7, "disorientation_deg": 38.21, "energy_J_m2": 1.988, "excess_volume_A": 0.24, "work_of_separation_J_m2": 4.53, "roomiest_hole_radius_A": 2.08, "roomiest_hole_radius_in_the_bulk_A": 1.76, "repeat_in_coincidence_cells": 1, "found_by": "A search of 2,444 trials on interatomic potentials, ranked by the learned PET-MAD, varied the grains' slide, the boundary's number of atoms and its repeat, at the crystal's composition. r²SCAN relaxed the lowest candidates, and this is the lowest of those that ended soundly, or the simplest that ties with it."}, "in_the_perfect_crystal": [{"form": "in place of Mo", "r²SCAN": {"site_without_the_guest": {"neighbours": "14 Mo at a mean 2.91 Å", "Voronoi_volume_A3": 15.6}, "guest_to_neighbours_A": {"Mo": [2.75, 2.75, 2.75, 2.75, 2.76, 2.76, 2.76, 2.76, 3.12, 3.12, 3.12, 3.12, 3.12, 3.12]}, "guest_Voronoi_volume_A3": 15.9, "largest_move_of_the_host_A": 0.03, "guest_Bader_charge_e": -0.57}}], "at_the_boundary": [{"form": "in place of Mo, 0.5 Å from the plane (the tightest site)", "such_places_per_nm2": 5.38, "r²SCAN": {"site_without_the_guest": {"neighbours": "11 Mo at a mean 2.80 Å", "Voronoi_volume_A3": 15.5}, "guest_to_neighbours_A": {"Mo": [2.54, 2.57, 2.64, 2.71, 2.73, 2.74, 2.76, 2.86, 2.96, 3.01, 3.06, 3.17]}, "guest_Voronoi_volume_A3": 15.3, "largest_move_of_the_host_A": 0.09, "guest_Bader_charge_e": -0.67, "segregation_energy_eV": -0.94}}, {"form": "in place of Mo, 1.8 Å from the plane", "such_places_per_nm2": 5.38, "r²SCAN": {"site_without_the_guest": {"neighbours": "11 Mo at a mean 2.80 Å", "Voronoi_volume_A3": 15.7}, "guest_to_neighbours_A": {"Mo": [2.55, 2.55, 2.69, 2.7, 2.71, 2.72, 2.77, 2.82, 2.97, 2.97, 3.03]}, "guest_Voronoi_volume_A3": 15.3, "largest_move_of_the_host_A": 0.14, "guest_Bader_charge_e": -0.66, "segregation_energy_eV": -0.87}}, {"form": "in place of Mo, 0.8 Å from the plane", "such_places_per_nm2": 5.38, "r²SCAN": {"site_without_the_guest": {"neighbours": "13 Mo at a mean 2.92 Å", "Voronoi_volume_A3": 16.4}, "guest_to_neighbours_A": {"Mo": [2.66, 2.77, 2.78, 2.78, 2.79, 2.82, 2.82, 2.83, 3.05, 3.1, 3.15, 3.18, 3.32]}, "guest_Voronoi_volume_A3": 16.7, "largest_move_of_the_host_A": 0.09, "guest_Bader_charge_e": -0.62, "segregation_energy_eV": -0.43}}, {"form": "in place of Mo, 2.0 Å from the plane", "such_places_per_nm2": 5.38, "r²SCAN": {"site_without_the_guest": {"neighbours": "13 Mo at a mean 2.88 Å", "Voronoi_volume_A3": 15.7}, "guest_to_neighbours_A": {"Mo": [2.62, 2.67, 2.73, 2.75, 2.77, 2.78, 2.8, 2.84, 2.96, 3.02, 3.08, 3.11, 3.27]}, "guest_Voronoi_volume_A3": 15.8, "largest_move_of_the_host_A": 0.15, "guest_Bader_charge_e": -0.58, "segregation_energy_eV": -0.33}}, {"form": "in place of Mo, 0.9 Å from the plane (the roomiest site)", "such_places_per_nm2": 5.38, "r²SCAN": {"site_without_the_guest": {"neighbours": "12 Mo at a mean 2.96 Å", "Voronoi_volume_A3": 18.0}, "guest_to_neighbours_A": {"Mo": [2.7, 2.72, 2.74, 2.78, 2.8, 2.9, 2.96, 3.06, 3.1, 3.16, 3.29]}, "guest_Voronoi_volume_A3": 18.1, "largest_move_of_the_host_A": 0.11, "guest_Bader_charge_e": -0.53, "segregation_energy_eV": -0.27}}, {"form": "interstitial, 0.7 Å from the plane", "such_places_per_nm2": 5.38, "r²SCAN": {"nearest_site_of_the_clean_cell_A": 1.7, "guest_to_neighbours_A": {"Mo": [2.33, 2.46, 2.47, 2.56, 2.61, 2.65, 2.69]}, "guest_Voronoi_volume_A3": 14.6, "largest_move_of_the_host_A": 0.65, "guest_Bader_charge_e": -0.7, "segregation_energy_eV": 0.15}}], "lowest_form": {"segregation_energy_eV": {"r²SCAN": -0.94, "PBEsol": -0.85, "RPBE": -0.82}, "agreement": "The methods agree on the sign. In r²SCAN, PBEsol and RPBE the boundary binds the guest. They span 0.12 eV, or 13% of the largest."}, "cohesion": {"method": "The cell is parted at the weakest cut that was found for the clean boundary (others may be as weak) by 13 Å of vacuum, with a dipole correction, and relaxed. The change in the work of separation is the guest's energy on the faces less that in its lowest form at the boundary (Rice and Wang's measure), so a positive one strengthens it and a negative one embrittles it. This is ideal brittle parting, with no plasticity, and it matters only as far as the guest gathers there. r²SCAN relaxed 3 of the potential's forms on the faces.", "lab_check": "This sort passed its lab check, of the sign of a guest's effect on cohesion in metals. Most of those measurements are loose, and the size of the change is unchecked.", "with_the_guest_in_its_lowest_form_on_or_just_under_either_face": {"form": "in place of Mo, in the outermost plane of a face", "r²SCAN": {"site_without_the_guest": {"neighbours": "8 Mo at a mean 2.80 Å"}, "guest_to_neighbours_A": {"Mo": [2.68, 2.71, 2.75, 2.76, 2.77, 3.0, 3.08, 3.08]}, "largest_move_of_the_host_A": 0.08, "guest_Bader_charge_e": -0.62, "change_in_work_function_eV": 0.03, "segregation_energy_eV": -2.11}, "change_in_work_of_separation_eV_per_guest": {"r²SCAN": -1.17, "PBEsol": -1.13, "RPBE": -1.15}, "at_this_coverage": {"r²SCAN": {"J_m2": -0.2, "percent_of_the_clean_work": -4.5}}, "agreement": "The methods agree on the sign. In r²SCAN, PBEsol and RPBE it lowers the work of separation of the boundary. They span 0.04 eV, or 3% of the largest."}, "with_the_guest_left_where_that_cut_finds_it": "the same form"}, "structure": {"about": "The lowest form at the boundary, relaxed in r²SCAN, in Å, from the guest outwards. The boundary is normal to z.", "cell": [[7.276, 6.806, 0.0], [-6.367, 6.806, 0.0], [0.0, 0.0, 25.746]], "atoms": "Ge 0.00 0.00 0.00; Mo -1.01 -0.23 -2.32; Mo -0.92 -0.55 2.34; Mo 0.94 1.98 1.47; Mo 2.71 0.02 -0.02; Mo 0.91 2.22 -1.30; Mo 0.98 -2.55 0.29; Mo -2.76 -0.01 -0.03; Mo 1.69 -0.23 -2.30; Mo 1.80 -0.53 2.29; Mo -1.80 1.94 1.45; Mo -1.77 -2.47 0.35; Mo -1.83 2.23 -1.31; Mo -0.05 -2.64 -2.94; Mo 0.01 1.44 3.97; Mo -0.01 -2.93 3.06; Mo -0.05 1.79 -3.87; Mo 0.04 4.29 0.36; Mo -3.64 -0.55 2.33; Mo -3.72 -0.21 -2.35; Mo 3.66 1.98 1.47; Mo 3.63 2.24 -1.33; Mo 3.68 -2.51 0.36; Mo 2.68 -2.63 -2.90; Mo -2.78 -2.62 -2.91; Mo 0.86 -0.67 -4.72; Mo -0.93 -4.59 -1.34; Mo 0.92 -1.01 4.79; Mo -2.71 1.44 3.95; Mo -0.91 3.88 3.06; Mo 2.74 1.44 3.96; Mo 2.68 1.79 -3.86; Mo 2.73 -2.94 3.04; Mo -2.74 -2.92 3.06; Mo 4.46 -0.22 -2.34; Mo -2.76 1.79 -3.87; Mo 1.80 -4.58 -1.32; Mo 2.77 4.29 0.35; Mo -0.90 -4.83 1.46; Mo 4.55 -0.54 2.32; Mo -1.87 -0.67 -4.75; Mo -4.54 1.96 1.46; Mo -0.95 4.18 -2.90; Mo -1.81 -1.01 4.81; Mo 1.81 3.88 3.07; Mo 1.77 4.18 -2.91; Mo 5.42 0.00 -0.03; Mo -5.49 0.01 -0.03; Mo 3.57 -0.67 -4.71; Mo 3.63 -1.00 4.78; Mo -0.97 -3.08 -5.52; Mo 0.87 -5.01 -3.89; Mo 1.77 -3.08 -5.52; Mo -0.96 1.30 -6.38; Mo -0.91 0.93 6.47; Mo -1.87 -5.01 -3.88; Mo 0.91 3.38 5.62; Mo -4.59 -0.66 -4.74; Mo -0.91 -3.43 5.62; Mo -4.54 -1.00 4.80; Mo 0.85 3.73 -5.51; Mo 0.92 -5.36 3.96; Mo 0.91 6.27 2.32; Mo 1.76 1.30 -6.38; Mo 1.82 0.93 6.47; Mo -1.83 3.38 5.61; Mo 1.82 -3.43 5.61; Mo -6.44 -0.22 -2.34; Mo 5.47 1.44 3.96; Mo -1.88 3.73 -5.51; Mo -3.70 -3.08 -5.52; Mo -0.05 -1.14 -7.24; Mo -3.64 0.93 6.47; Mo -3.69 1.30 -6.39; Mo 0.00 -1.50 7.34; Mo 3.63 3.38 5.62; Mo 0.00 5.80 4.80; Mo -0.05 6.14 -4.73; Mo 2.68 -1.14 -7.24; Mo -2.78 -1.14 -7.25; Mo 4.49 1.30 -6.38; Mo 4.55 0.93 6.48; Mo 2.73 -1.50 7.34; Mo -2.73 -1.50 7.35; Mo -0.06 -5.50 -6.39; Mo -0.01 2.90 8.13; Mo -0.06 3.25 -8.06; Mo 0.00 -5.87 6.48; Mo 0.85 -3.55 -8.06; Mo 0.85 0.81 -8.90; Mo -1.88 -3.56 -8.07; Mo 0.89 0.42 8.99; Mo 2.72 2.89 8.13; Mo -2.74 2.90 8.13; Mo 0.90 -3.91 8.13; Mo 2.67 3.25 -8.06; Mo -0.92 5.31 7.34; Mo 5.40 -1.14 -7.24; Mo -2.79 3.25 -8.06; Mo -1.88 0.81 -8.90; Mo -5.51 -1.14 -7.25; Mo -1.84 0.42 8.99; Mo -1.83 -3.91 8.13; Mo 1.81 5.31 7.35; Mo 3.58 0.81 -8.90; Mo 3.62 0.42 8.99; Mo -0.95 -1.62 -9.80; Mo -4.61 0.81 -8.90; Mo 1.78 -1.62 -9.80; Mo -4.57 0.42 8.99; Mo -0.94 -1.96 9.96; Mo 1.79 -1.96 9.96; Mo -3.68 -1.62 -9.80; Mo -0.97 -6.00 -8.90; Mo -3.67 -1.96 9.96; Mo -0.90 2.43 10.52; Mo 4.51 -1.62 -9.80; Mo -0.96 2.80 -10.54; Mo 1.83 2.43 10.52; Mo 6.35 0.42 8.99; Mo 1.77 2.80 -10.54; Mo 4.52 -1.96 9.96; Mo 0.88 4.85 9.96; Mo 0.87 5.19 -9.80; Mo -0.05 -4.00 -10.54; Mo -3.63 2.43 10.52; Mo 0.01 -4.37 10.52; Mo -0.04 0.31 -11.40; Mo -3.69 2.80 -10.54; Mo -0.06 0.01 11.56; Mo -2.78 -4.01 -10.54; Mo 2.68 0.31 -11.40; Mo -2.72 -4.37 10.52; Mo -2.77 0.31 -11.40; Mo 2.67 0.01 11.56; Mo -2.79 0.01 11.56; Mo 5.41 0.31 -11.40; Mo -5.50 0.31 -11.40; Mo 0.83 -2.01 -12.50; Mo 5.39 0.01 11.56; Mo -1.89 -2.01 -12.50; Mo -5.52 0.01 11.56; Mo 0.90 2.28 12.84; Mo 3.56 -2.01 -12.50; Mo -1.83 2.28 12.84; Mo -0.08 4.79 -12.50; Mo -4.62 -2.01 -12.50; Mo 3.63 2.28 12.84; Mo -0.92 -4.53 12.84; Mo 1.81 -4.53 12.84"}, "run_times": ["relaxations with the learned potential PET-MAD, which propose the guest's sites, 3 runs (128 to 150 atoms): 70 to 142 s each on 16 vCPUs (AMD EPYC, Intel Xeon).", "r²SCAN relaxation, 13 runs (128 to 151 atoms): 168 to 1,831 s each on 8 vCPUs (AMD EPYC, Intel Xeon).", "r²SCAN single point, with a search for lower electronic states, in the DFT code, 2 runs (128 atoms): 340 to 829 s each on 16 vCPUs (AMD EPYC, Intel Xeon).", "PBEsol stresses of the perfect crystal, for its lattice, in the DFT code (1 atoms): 5 s on 16 vCPUs (AMD EPYC).", "PBEsol single point, with a search for lower electronic states, in the DFT code, 3 runs (128 to 150 atoms): 25 to 36 s each on one H100.", "PBEsol single point, with a search for lower electronic states, in the DFT code (128 atoms): 144 s on 16 vCPUs (AMD EPYC).", "RPBE stresses of the perfect crystal, for its lattice, in the DFT code (1 atoms): 4 s on 16 vCPUs (AMD EPYC).", "RPBE single point, with a search for lower electronic states, in the DFT code, 2 runs (128 atoms): 100 to 253 s each on 16 vCPUs (AMD EPYC).", "r²SCAN single point, with a search for lower electronic states, in the DFT code, 2 runs (150 atoms): 36 to 58 s each on one H200.", "r²SCAN single point, with a search for lower electronic states, in the DFT code, 7 runs (150 to 151 atoms): 38 to 92 s each on one H100.", "PBEsol single point, with a search for lower electronic states, in the DFT code, 2 runs (150 atoms): 22 to 25 s each on one H200.", "RPBE single point, with a search for lower electronic states, in the DFT code, 2 runs (150 atoms): 20 to 34 s each on one H100.", "RPBE single point, with a search for lower electronic states, in the DFT code, 2 runs (150 atoms): 26 to 27 s each on one H200.", "r²SCAN relaxation (150 atoms): 15 s on one H200.", "r²SCAN relaxation, 4 runs (150 to 151 atoms): 18 to 25 s each on one H100."]}